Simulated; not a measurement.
{"series": "Selective deposition: each precursor on a layer of Hacac [acetylacetone (enol)] on bare W(110)", "what_changes": "the precursor", "about": "These values are gathered from the members' own records, and the series may have further members that aren't given here. A pair of members is compared in the methods that have both. The methods disagree on it if two put it in opposite orders, each by more than any stated margin, and it's otherwise too close to tell if one is within that margin. Signs are counted likewise. A percentage is null where the mean size is within the margin. Agreement between methods doesn't show that they're right.", "quantities": [{"quantity": "the whole precursor's adsorption energy on the full layer, in eV", "methods_and_checks": ["Plane-wave PAW DFT on slabs in the DFT code. Learned potentials proposed the structures, r²SCAN+rVV10 converged them, and any other method is a single point on those. Energies have no zero-point terms. Each member has the fastest of its searched reactions, by transition-state theory at 250 °C and 10 Pa, so the sort can change along the series. A product can fall back until its by-product leaves, or until a further step uses it up, which is assumed to take a second. An H atom that splits off an arriving molecule on a metal is assumed not to return. The layer is one packing in a small periodic cell, on an ideal slab, and a missing molecule repeats in every cell. A real layer has a range of gaps, and boundaries and dirt, and can spread aside to make room. A co-reactant can also change it, as by hydrolysing a silane's remaining ligands. So these numbers don't say whether a real film grows. No barrier in a layer has been checked against a measurement. Forty cases on layers were searched again, from another seed and with twice the effort. In r²SCAN+rVV10, 76 bound states moved by 0.06 eV on average (5% of the binding), and three were lower by 0.2 to 0.9 eV. 126 reactions' tops moved by 0.15 eV (13% of their mean distance from the gas's level): 12 were lower by 0.2 to 1.3 eV, and 14 higher by 0.2 to 1.0. So the fastest rate at 250 °C moved over a hundredfold on 17 of 75 faces. Both searches share their potentials and their rules for sites, and can miss the same path. These are calculated steps on ideal slabs, and no forecast of whether or where a film grows, even where the methods agree. A rule that we built on such steps called 22 of 50 published cases of selective deposition rightly (44%), where always saying “no selectivity” gets 25."], "members": [{"member": "AlMe₂(OiPr) [isopropoxodimethylaluminium]", "r²SCAN+rVV10": -0.6, "rev-vdW-DF2": -0.5, "optB88-vdW": -0.7}, {"member": "Hf(MeCp)₂Me(OMe) [methoxo(methyl)bis(methylcyclopentadienyl)hafnium]", "r²SCAN+rVV10": -0.82, "rev-vdW-DF2": -0.68, "optB88-vdW": -0.98}, {"member": "Hf(MeCp)₂Me₂ [dimethylbis(methylcyclopentadienyl)hafnium]", "r²SCAN+rVV10": -0.7, "rev-vdW-DF2": -0.59, "optB88-vdW": -0.85}, {"member": "Hf(NEtMe)₄ [tetrakis(ethylmethylamido)hafnium]", "r²SCAN+rVV10": -0.9, "rev-vdW-DF2": -0.75, "optB88-vdW": -1.09}, {"member": "Hf(NMe₂)₄ [tetrakis(dimethylamido)hafnium]", "r²SCAN+rVV10": -0.78, "rev-vdW-DF2": -0.64, "optB88-vdW": -0.93}, {"member": "Hf(NO₃)₄ [tetrakis(nitrato)hafnium]", "r²SCAN+rVV10": -0.83, "rev-vdW-DF2": -0.73, "optB88-vdW": -1.01}, {"member": "Hf(OiPr)₄ [tetraisopropoxohafnium]", "r²SCAN+rVV10": -0.92, "rev-vdW-DF2": -0.75, "optB88-vdW": -1.15}, {"member": "Hf(OtBu)₄ [tetrakis(tert-butoxo)hafnium]", "r²SCAN+rVV10": -0.88, "rev-vdW-DF2": -0.71, "optB88-vdW": -1.13}, {"member": "HfCl₄ [hafnium tetrachloride]", "r²SCAN+rVV10": -0.41, "rev-vdW-DF2": -0.32, "optB88-vdW": -0.48}, {"member": "HfCp(NMe₂)₃ [(cyclopentadienyl)tris(dimethylamido)hafnium]", "r²SCAN+rVV10": -0.81, "rev-vdW-DF2": -0.69, "optB88-vdW": -0.97}, {"member": "HfCp(OMe)₃ [(cyclopentadienyl)trimethoxohafnium]", "r²SCAN+rVV10": -0.66, "rev-vdW-DF2": -0.55, "optB88-vdW": -0.78}, {"member": "HfCpCl₃ [trichloro(cyclopentadienyl)hafnium]", "r²SCAN+rVV10": -0.57, "rev-vdW-DF2": -0.48, "optB88-vdW": -0.67}, {"member": "HfCp₂Cl₂ [dichlorobis(cyclopentadienyl)hafnium]", "r²SCAN+rVV10": -0.54, "rev-vdW-DF2": -0.45, "optB88-vdW": -0.66}, {"member": "HfCp₂Me₂ [bis(cyclopentadienyl)dimethylhafnium]", "r²SCAN+rVV10": -0.68, "rev-vdW-DF2": -0.56, "optB88-vdW": -0.8}, {"member": "HfI₄ [hafnium tetraiodide]", "r²SCAN+rVV10": -0.57, "rev-vdW-DF2": -0.48, "optB88-vdW": -0.68}, {"member": "Mo(MeCp)(CO)₂(NO) [dicarbonyl(methylcyclopentadienyl)(nitrosyl)molybdenum]", "r²SCAN+rVV10": -0.62, "rev-vdW-DF2": -0.5, "optB88-vdW": -0.7}, {"member": "Mo(NMe₂)₄ [tetrakis(dimethylamido)molybdenum]", "r²SCAN+rVV10": -0.73, "rev-vdW-DF2": -0.65, "optB88-vdW": -0.89}, {"member": "Mo(NtBu)₂(NMe₂)₂ [bis(tert-butylimido)bis(dimethylamido)molybdenum]", "r²SCAN+rVV10": -0.9, "rev-vdW-DF2": -0.73, "optB88-vdW": -1.08}, {"member": "Mo(PhEt)₂ [bis(ethylbenzene)molybdenum]", "r²SCAN+rVV10": -0.76, "rev-vdW-DF2": -0.65, "optB88-vdW": -0.94}, {"member": "Mo(cht)(CO)₃ [tricarbonyl(cycloheptatriene)molybdenum]", "r²SCAN+rVV10": -0.66, "rev-vdW-DF2": -0.53, "optB88-vdW": -0.75}, {"member": "MoCp₂H₂ [bis(cyclopentadienyl)dihydridomolybdenum]", "r²SCAN+rVV10": -0.58, "rev-vdW-DF2": -0.48, "optB88-vdW": -0.68}, {"member": "MoF₆ [molybdenum hexafluoride]", "note": "It binds more strongly beyond a barrier to its entry. It's held by a transfer of charge, with no bond, and so this depends on its coverage.", "r²SCAN+rVV10": -1.43, "rev-vdW-DF2": -1.13, "optB88-vdW": -1.37}, {"member": "MoOCl₄ [tetrachlorooxomolybdenum]", "note": "It's held by a transfer of charge, with no bond, and so this depends on its coverage.", "r²SCAN+rVV10": -1.81, "rev-vdW-DF2": -1.42, "optB88-vdW": -1.69}, {"member": "MoO₂(acac)₂ [bis(acetylacetonato)dioxomolybdenum]", "r²SCAN+rVV10": -0.92, "rev-vdW-DF2": -0.75, "optB88-vdW": -1.07}, {"member": "MoO₂Br₂ [dibromodioxomolybdenum]", "r²SCAN+rVV10": -0.63, "rev-vdW-DF2": -0.51, "optB88-vdW": -0.67}, {"member": "MoO₂Cl₂ [dichlorodioxomolybdenum]", "note": "It binds more strongly beyond a barrier to its entry.", "r²SCAN+rVV10": -0.64, "rev-vdW-DF2": -0.52, "optB88-vdW": -0.68}, {"member": "Ru(EtCp)₂ [bis(ethylcyclopentadienyl)ruthenium]", "r²SCAN+rVV10": -0.79, "rev-vdW-DF2": -0.67, "optB88-vdW": -0.96}, {"member": "Ru(tmm)(CO)₃ [tricarbonyl(trimethylenemethane)ruthenium]", "r²SCAN+rVV10": -0.49, "rev-vdW-DF2": -0.4, "optB88-vdW": -0.58}, {"member": "Ta(NMe₂)₅ [pentakis(dimethylamido)tantalum]", "r²SCAN+rVV10": -0.83, "rev-vdW-DF2": -0.66, "optB88-vdW": -0.99}, {"member": "WCl₅ [tungsten pentachloride]", "note": "It's held by a transfer of charge, with no bond, and so this depends on its coverage.", "r²SCAN+rVV10": -1.08, "rev-vdW-DF2": -0.87, "optB88-vdW": -1.09}, {"member": "WF₆ [tungsten hexafluoride]", "note": "It's held by a transfer of charge, with no bond, and so this depends on its coverage.", "r²SCAN+rVV10": -0.78, "rev-vdW-DF2": -0.65, "optB88-vdW": -0.83}, {"member": "Zr(NMe₂)₄ [tetrakis(dimethylamido)zirconium]", "r²SCAN+rVV10": -0.79, "rev-vdW-DF2": -0.65, "optB88-vdW": -0.94}]}, {"quantity": "the energy of the fastest reaction's top on the full layer, from the reactants, in eV", "methods_and_checks": ["Plane-wave PAW DFT on slabs in the DFT code. Learned potentials proposed the structures, r²SCAN+rVV10 converged them, and any other method is a single point on those. Energies have no zero-point terms. Each member has the fastest of its searched reactions, by transition-state theory at 250 °C and 10 Pa, so the sort can change along the series. A product can fall back until its by-product leaves, or until a further step uses it up, which is assumed to take a second. An H atom that splits off an arriving molecule on a metal is assumed not to return. The layer is one packing in a small periodic cell, on an ideal slab, and a missing molecule repeats in every cell. A real layer has a range of gaps, and boundaries and dirt, and can spread aside to make room. A co-reactant can also change it, as by hydrolysing a silane's remaining ligands. So these numbers don't say whether a real film grows. No barrier in a layer has been checked against a measurement. Forty cases on layers were searched again, from another seed and with twice the effort. In r²SCAN+rVV10, 76 bound states moved by 0.06 eV on average (5% of the binding), and three were lower by 0.2 to 0.9 eV. 126 reactions' tops moved by 0.15 eV (13% of their mean distance from the gas's level): 12 were lower by 0.2 to 1.3 eV, and 14 higher by 0.2 to 1.0. So the fastest rate at 250 °C moved over a hundredfold on 17 of 75 faces. Both searches share their potentials and their rules for sites, and can miss the same path. These are calculated steps on ideal slabs, and no forecast of whether or where a film grows, even where the methods agree. A rule that we built on such steps called 22 of 50 published cases of selective deposition rightly (44%), where always saying “no selectivity” gets 25."], "members": [{"member": "AlMe₂(OiPr) [isopropoxodimethylaluminium]", "note": "[C₅H₇O₂]* + AlMe₂(OiPr) → Me* + [C₅H₇O₂]AlMe(OiPr)*, where the inhibitor's group is in square brackets. Its top is a constrained structure, and no saddle.", "r²SCAN+rVV10": 0.25, "rev-vdW-DF2": 0.48, "optB88-vdW": 0.34}, {"member": "Hf(MeCp)₂Me(OMe) [methoxo(methyl)bis(methylcyclopentadienyl)hafnium]", "note": "Hf(MeCp)₂Me(OMe) → C₁₄H₁₉HfO* + H*, by C–H scission.", "r²SCAN+rVV10": 1.0, "rev-vdW-DF2": 1.19, "optB88-vdW": 1.03}, {"member": "Hf(MeCp)₂Me₂ [dimethylbis(methylcyclopentadienyl)hafnium]", "note": "Hf(MeCp)₂Me₂ → C₁₄H₁₉Hf* + H*, by C–H scission. Its product has a HfC₁₄H₁₉ with no bond to the face or the layer. Whether that would stay wasn't calculated.", "r²SCAN+rVV10": 1.49, "rev-vdW-DF2": 1.6, "optB88-vdW": 1.39}, {"member": "Hf(NEtMe)₄ [tetrakis(ethylmethylamido)hafnium]", "note": "Hf(NEtMe)₄ → C₁₂H₃₁HfN₄* + H*, by C–H scission. Its product has a HfC₁₂H₃₁N₄ with no bond to the face or the layer. Whether that would stay wasn't calculated.", "r²SCAN+rVV10": 1.18, "rev-vdW-DF2": 1.41, "optB88-vdW": 1.14}, {"member": "Hf(NMe₂)₄ [tetrakis(dimethylamido)hafnium]", "note": "Hf(NMe₂)₄ → C₈H₂₃HfN₄* + H*, by C–H scission. Its product has a HfC₈H₂₃N₄ with no bond to the face or the layer. Whether that would stay wasn't calculated.", "r²SCAN+rVV10": 0.99, "rev-vdW-DF2": 1.19, "optB88-vdW": 0.94}, {"member": "Hf(NO₃)₄ [tetrakis(nitrato)hafnium]", "note": "Hf(NO₃)₄ → HfN₄O₁₂*, with its ring open, where the product has changes beyond this equation (1 more N–O bond parted). It's taken to have no barrier, which DFT didn't test. Somewhere on its path other bonds changed too, or an inhibitor was pushed up."}, {"member": "Hf(OiPr)₄ [tetraisopropoxohafnium]", "note": "Hf(OiPr)₄ → C₁₂H₂₇HfO₄* + H*, by C–H scission.", "r²SCAN+rVV10": 1.29, "rev-vdW-DF2": 1.53, "optB88-vdW": 1.25}, {"member": "Hf(OtBu)₄ [tetrakis(tert-butoxo)hafnium]", "note": "Hf(OtBu)₄ → C₁₆H₃₅HfO₄* + H*, by C–H scission.", "r²SCAN+rVV10": 1.9, "rev-vdW-DF2": 2.11, "optB88-vdW": 1.73}, {"member": "HfCl₄ [hafnium tetrachloride]", "note": "HfCl₄ → HfCl₃* + Cl*. Its top is a constrained structure, and no saddle.", "r²SCAN+rVV10": 0.25, "rev-vdW-DF2": 0.36, "optB88-vdW": 0.21}, {"member": "HfCp(NMe₂)₃ [(cyclopentadienyl)tris(dimethylamido)hafnium]", "note": "HfCp(NMe₂)₃ → C₁₁H₂₂HfN₃* + H*, by C–H scission. Its product has a HfC₁₁H₂₂N₃ with no bond to the face or the layer. Whether that would stay wasn't calculated.", "r²SCAN+rVV10": 1.67, "rev-vdW-DF2": 1.72, "optB88-vdW": 1.44}, {"member": "HfCp(OMe)₃ [(cyclopentadienyl)trimethoxohafnium]", "note": "HfCp(OMe)₃ → C₈H₁₃HfO₃* + H*, by C–H scission.", "r²SCAN+rVV10": 0.75, "rev-vdW-DF2": 0.96, "optB88-vdW": 0.86}, {"member": "HfCpCl₃ [trichloro(cyclopentadienyl)hafnium]", "note": "[C₅H₇O₂]* + HfCpCl₃ → Cl* + [C₅H₇O₂]Hf(C₅H₅)Cl₂*, where the inhibitor's group is in square brackets. Its top is a constrained structure, and no saddle.", "r²SCAN+rVV10": 1.28, "rev-vdW-DF2": 1.44, "optB88-vdW": 1.27}, {"member": "HfCp₂Me₂ [bis(cyclopentadienyl)dimethylhafnium]", "note": "[C₅H₇O₂]* + HfCp₂Me₂ → Me* + [C₅H₇O₂]Hf(C₅H₅)₂Me*, where the inhibitor's group is in square brackets.", "r²SCAN+rVV10": 1.77, "rev-vdW-DF2": 1.84, "optB88-vdW": 1.58}, {"member": "HfI₄ [hafnium tetraiodide]", "note": "[C₅H₇O₂]* + HfI₄ → I* + [C₅H₇O₂]HfI₃*, where the inhibitor's group is in square brackets.", "r²SCAN+rVV10": 0.91, "rev-vdW-DF2": 1.08, "optB88-vdW": 0.87}, {"member": "Mo(MeCp)(CO)₂(NO) [dicarbonyl(methylcyclopentadienyl)(nitrosyl)molybdenum]", "note": "Mo(MeCp)(CO)₂(NO) → O* + C₈H₇MoNO₂*. Its top is a constrained structure, and no saddle.", "r²SCAN+rVV10": 0.23, "rev-vdW-DF2": 0.48, "optB88-vdW": 0.3}, {"member": "Mo(NMe₂)₄ [tetrakis(dimethylamido)molybdenum]", "note": "Mo(NMe₂)₄ → C₈H₂₃MoN₄* + H*, by C–H scission. Its product has a MoC₈H₂₃N₄ with no bond to the face or the layer. Whether that would stay wasn't calculated.", "r²SCAN+rVV10": 0.99, "rev-vdW-DF2": 1.17, "optB88-vdW": 0.95}, {"member": "Mo(NtBu)₂(NMe₂)₂ [bis(tert-butylimido)bis(dimethylamido)molybdenum]", "note": "[C₅H₇O₂]* + Mo(NtBu)₂(NMe₂)₂ → NMe₂* + [C₅H₇O₂]Mo(NtBu)₂(NMe₂)*, where the inhibitor's group is in square brackets.", "r²SCAN+rVV10": 3.06, "rev-vdW-DF2": 3.27, "optB88-vdW": 2.85}, {"member": "Mo(PhEt)₂ [bis(ethylbenzene)molybdenum]", "note": "Mo(PhEt)₂ → C₁₆H₁₉Mo* + H*, by C–H scission.", "r²SCAN+rVV10": 1.06, "rev-vdW-DF2": 1.26, "optB88-vdW": 0.95}, {"member": "Mo(cht)(CO)₃ [tricarbonyl(cycloheptatriene)molybdenum]", "note": "Mo(cht)(CO)₃ → Mo(cht)(CO)₂* + CO*. Its top is a constrained structure, and no saddle. Somewhere on its path other bonds changed too, or an inhibitor was pushed up.", "rev-vdW-DF2": 1.68, "optB88-vdW": 1.54}, {"member": "MoCp₂H₂ [bis(cyclopentadienyl)dihydridomolybdenum]", "note": "MoCp₂H₂ → C₁₀H₁₁Mo* + H*, by C–H scission. Somewhere on its path inhibitors have moved across the face, with no barrier calculated for that.", "r²SCAN+rVV10": 2.0, "rev-vdW-DF2": 2.22, "optB88-vdW": 2.18}, {"member": "MoF₆ [molybdenum hexafluoride]", "note": "MoF₆ → MoF₆*, between the inhibitors. Its top is a constrained structure, and no saddle. Somewhere on its path inhibitors have moved across the face, with no barrier calculated for that.", "r²SCAN+rVV10": -0.64, "rev-vdW-DF2": -0.26, "optB88-vdW": -0.62}, {"member": "MoOCl₄ [tetrachlorooxomolybdenum]", "note": "[C₅H₇O₂]* + MoOCl₄ → Cl* + [C₅H₇O₂]MoOCl₃*, where the inhibitor's group is in square brackets, and the product has changes beyond this equation (1 more Cl parted from the Mo). Its top is a constrained structure, and no saddle. Somewhere on its path other bonds changed too, or an inhibitor was pushed up.", "r²SCAN+rVV10": -1.25, "rev-vdW-DF2": -0.73, "optB88-vdW": -0.94}, {"member": "MoO₂(acac)₂ [bis(acetylacetonato)dioxomolybdenum]", "note": "MoO₂(acac)₂ → MoO(acac)₂* + O*. Its top is a constrained structure, and no saddle. Somewhere on its path inhibitors have moved across the face, with no barrier calculated for that. Somewhere on its path other bonds changed too, or an inhibitor was pushed up.", "r²SCAN+rVV10": -0.06, "rev-vdW-DF2": 0.2, "optB88-vdW": -0.1}, {"member": "MoO₂Br₂ [dibromodioxomolybdenum]", "note": "MoO₂Br₂ → MoO₂Br* + Br*. Its top is a constrained structure, and no saddle.", "r²SCAN+rVV10": -0.42, "rev-vdW-DF2": -0.18, "optB88-vdW": -0.35}, {"member": "MoO₂Cl₂ [dichlorodioxomolybdenum]", "note": "MoO₂Cl₂ → MoO₂Cl₂*, between the inhibitors. Its top is a constrained structure, and no saddle.", "r²SCAN+rVV10": -0.27, "rev-vdW-DF2": -0.03, "optB88-vdW": -0.2}, {"member": "Ru(EtCp)₂ [bis(ethylcyclopentadienyl)ruthenium]", "note": "Ru(EtCp)₂ → C₁₄H₁₇Ru* + H*, by C–H scission.", "r²SCAN+rVV10": 1.23, "rev-vdW-DF2": 1.37, "optB88-vdW": 1.21}, {"member": "Ru(tmm)(CO)₃ [tricarbonyl(trimethylenemethane)ruthenium]", "note": "Ru(tmm)(CO)₃ → C₇H₅O₃Ru* + H*, by C–H scission. Its top is a constrained structure, and no saddle.", "r²SCAN+rVV10": 2.21, "rev-vdW-DF2": 2.43, "optB88-vdW": 2.28}, {"member": "Ta(NMe₂)₅ [pentakis(dimethylamido)tantalum]", "note": "Ta(NMe₂)₅ → Ta(NMe₂)₄* + NMe₂*. Its top is a constrained structure, and no saddle.", "r²SCAN+rVV10": 4.22, "rev-vdW-DF2": 4.52, "optB88-vdW": 4.22}, {"member": "WCl₅ [tungsten pentachloride]", "note": "[C₅H₇O₂]* + WCl₅ → Cl* + [C₅H₇O₂]WCl₄*, where the inhibitor's group is in square brackets. Its top is a constrained structure, and no saddle.", "r²SCAN+rVV10": -0.19, "rev-vdW-DF2": 0.13, "optB88-vdW": 0.09}, {"member": "WF₆ [tungsten hexafluoride]", "note": "[C₅H₇O₂]* + WF₆ → F* + [C₅H₇O₂]WF₅*, where the inhibitor's group is in square brackets.", "r²SCAN+rVV10": 0.62, "rev-vdW-DF2": 1.02, "optB88-vdW": 0.76}, {"member": "Zr(NMe₂)₄ [tetrakis(dimethylamido)zirconium]", "note": "Zr(NMe₂)₄ → C₈H₂₃N₄Zr* + H*, by C–H scission. Its product has a ZrC₈H₂₃N₄ with no bond to the face or the layer. Whether that would stay wasn't calculated.", "r²SCAN+rVV10": 1.25, "rev-vdW-DF2": 1.35, "optB88-vdW": 1.06}]}, {"quantity": "the whole precursor's adsorption energy on the layer with one molecule missing, in eV", "methods_and_checks": ["Plane-wave PAW DFT on slabs in the DFT code. Learned potentials proposed the structures, r²SCAN+rVV10 converged them, and any other method is a single point on those. Energies have no zero-point terms. Each member has the fastest of its searched reactions, by transition-state theory at 250 °C and 10 Pa, so the sort can change along the series. A product can fall back until its by-product leaves, or until a further step uses it up, which is assumed to take a second. An H atom that splits off an arriving molecule on a metal is assumed not to return. The layer is one packing in a small periodic cell, on an ideal slab, and a missing molecule repeats in every cell. A real layer has a range of gaps, and boundaries and dirt, and can spread aside to make room. A co-reactant can also change it, as by hydrolysing a silane's remaining ligands. So these numbers don't say whether a real film grows. No barrier in a layer has been checked against a measurement. Forty cases on layers were searched again, from another seed and with twice the effort. In r²SCAN+rVV10, 76 bound states moved by 0.06 eV on average (5% of the binding), and three were lower by 0.2 to 0.9 eV. 126 reactions' tops moved by 0.15 eV (13% of their mean distance from the gas's level): 12 were lower by 0.2 to 1.3 eV, and 14 higher by 0.2 to 1.0. So the fastest rate at 250 °C moved over a hundredfold on 17 of 75 faces. Both searches share their potentials and their rules for sites, and can miss the same path. These are calculated steps on ideal slabs, and no forecast of whether or where a film grows, even where the methods agree. A rule that we built on such steps called 22 of 50 published cases of selective deposition rightly (44%), where always saying “no selectivity” gets 25."], "members": [{"member": "AlMe₂(OiPr) [isopropoxodimethylaluminium]", "r²SCAN+rVV10": -2.54, "rev-vdW-DF2": -2.12, "optB88-vdW": -2.2}, {"member": "Hf(MeCp)₂Me(OMe) [methoxo(methyl)bis(methylcyclopentadienyl)hafnium]", "r²SCAN+rVV10": -1.73, "rev-vdW-DF2": -1.35, "optB88-vdW": -1.35}, {"member": "Hf(MeCp)₂Me₂ [dimethylbis(methylcyclopentadienyl)hafnium]", "r²SCAN+rVV10": -1.54, "rev-vdW-DF2": -1.23, "optB88-vdW": -1.22}, {"member": "Hf(NEtMe)₄ [tetrakis(ethylmethylamido)hafnium]", "r²SCAN+rVV10": -1.07, "rev-vdW-DF2": -0.91, "optB88-vdW": -1.23}, {"member": "Hf(NMe₂)₄ [tetrakis(dimethylamido)hafnium]", "r²SCAN+rVV10": -0.92, "rev-vdW-DF2": -0.73, "optB88-vdW": -0.99}, {"member": "Hf(NO₃)₄ [tetrakis(nitrato)hafnium]", "note": "No sound bound state of the whole precursor was found, but a pose reacted as DFT relaxed it."}, {"member": "Hf(OiPr)₄ [tetraisopropoxohafnium]", "r²SCAN+rVV10": -1.38, "rev-vdW-DF2": -0.94, "optB88-vdW": -1.42}, {"member": "Hf(OtBu)₄ [tetrakis(tert-butoxo)hafnium]", "r²SCAN+rVV10": -1.08, "rev-vdW-DF2": -0.88, "optB88-vdW": -1.3}, {"member": "HfCl₄ [hafnium tetrachloride]", "r²SCAN+rVV10": -3.0, "rev-vdW-DF2": -2.57, "optB88-vdW": -2.6}, {"member": "HfCp(NMe₂)₃ [(cyclopentadienyl)tris(dimethylamido)hafnium]", "r²SCAN+rVV10": -2.21, "rev-vdW-DF2": -1.84, "optB88-vdW": -1.87}, {"member": "HfCp(OMe)₃ [(cyclopentadienyl)trimethoxohafnium]", "r²SCAN+rVV10": -2.23, "rev-vdW-DF2": -1.88, "optB88-vdW": -1.88}, {"member": "HfCpCl₃ [trichloro(cyclopentadienyl)hafnium]", "r²SCAN+rVV10": -2.55, "rev-vdW-DF2": -2.18, "optB88-vdW": -2.14}, {"member": "HfCp₂Cl₂ [dichlorobis(cyclopentadienyl)hafnium]", "r²SCAN+rVV10": -2.06, "rev-vdW-DF2": -1.7, "optB88-vdW": -1.64}, {"member": "HfCp₂Me₂ [bis(cyclopentadienyl)dimethylhafnium]", "r²SCAN+rVV10": -1.9, "rev-vdW-DF2": -1.59, "optB88-vdW": -1.56}, {"member": "HfI₄ [hafnium tetraiodide]", "r²SCAN+rVV10": -3.72, "rev-vdW-DF2": -3.22, "optB88-vdW": -3.03}, {"member": "Mo(MeCp)(CO)₂(NO) [dicarbonyl(methylcyclopentadienyl)(nitrosyl)molybdenum]", "r²SCAN+rVV10": -6.54, "rev-vdW-DF2": -5.83, "optB88-vdW": -5.69}, {"member": "Mo(NMe₂)₄ [tetrakis(dimethylamido)molybdenum]", "note": "It binds more strongly beyond a barrier to its entry.", "r²SCAN+rVV10": -1.14, "rev-vdW-DF2": -1.0, "optB88-vdW": -1.26}, {"member": "Mo(NtBu)₂(NMe₂)₂ [bis(tert-butylimido)bis(dimethylamido)molybdenum]", "r²SCAN+rVV10": -0.87, "rev-vdW-DF2": -0.19, "optB88-vdW": -0.34}, {"member": "Mo(PhEt)₂ [bis(ethylbenzene)molybdenum]", "r²SCAN+rVV10": -1.03, "rev-vdW-DF2": -0.7, "optB88-vdW": -0.81}, {"member": "Mo(cht)(CO)₃ [tricarbonyl(cycloheptatriene)molybdenum]", "r²SCAN+rVV10": -4.14, "rev-vdW-DF2": -3.54, "optB88-vdW": -3.34}, {"member": "MoCp₂H₂ [bis(cyclopentadienyl)dihydridomolybdenum]", "r²SCAN+rVV10": -2.69, "rev-vdW-DF2": -2.08, "optB88-vdW": -1.89}, {"member": "MoF₆ [molybdenum hexafluoride]", "r²SCAN+rVV10": -3.96, "rev-vdW-DF2": -3.18, "optB88-vdW": -3.42}, {"member": "MoOCl₄ [tetrachlorooxomolybdenum]", "r²SCAN+rVV10": -6.11, "rev-vdW-DF2": -5.42, "optB88-vdW": -5.43}, {"member": "MoO₂(acac)₂ [bis(acetylacetonato)dioxomolybdenum]", "r²SCAN+rVV10": -4.82, "rev-vdW-DF2": -4.11, "optB88-vdW": -4.25}, {"member": "MoO₂Br₂ [dibromodioxomolybdenum]", "r²SCAN+rVV10": -5.59, "rev-vdW-DF2": -5.02, "optB88-vdW": -5.11}, {"member": "MoO₂Cl₂ [dichlorodioxomolybdenum]", "r²SCAN+rVV10": -5.54, "rev-vdW-DF2": -4.95, "optB88-vdW": -4.96}, {"member": "Ru(EtCp)₂ [bis(ethylcyclopentadienyl)ruthenium]", "r²SCAN+rVV10": -1.58, "rev-vdW-DF2": -1.23, "optB88-vdW": -1.36}, {"member": "Ru(tmm)(CO)₃ [tricarbonyl(trimethylenemethane)ruthenium]", "r²SCAN+rVV10": -4.81, "rev-vdW-DF2": -4.27, "optB88-vdW": -4.03}, {"member": "Ta(NMe₂)₅ [pentakis(dimethylamido)tantalum]", "r²SCAN+rVV10": -1.11, "rev-vdW-DF2": -0.9, "optB88-vdW": -1.19}, {"member": "WCl₅ [tungsten pentachloride]", "r²SCAN+rVV10": -6.14, "rev-vdW-DF2": -5.63, "optB88-vdW": -5.55}, {"member": "WF₆ [tungsten hexafluoride]", "r²SCAN+rVV10": -2.59, "rev-vdW-DF2": -2.02, "optB88-vdW": -2.2}, {"member": "Zr(NMe₂)₄ [tetrakis(dimethylamido)zirconium]", "r²SCAN+rVV10": -0.91, "rev-vdW-DF2": -0.58, "optB88-vdW": -0.82}]}, {"quantity": "the energy of the fastest reaction's top on the layer with one molecule missing, from the reactants, in eV", "methods_and_checks": ["Plane-wave PAW DFT on slabs in the DFT code. Learned potentials proposed the structures, r²SCAN+rVV10 converged them, and any other method is a single point on those. Energies have no zero-point terms. Each member has the fastest of its searched reactions, by transition-state theory at 250 °C and 10 Pa, so the sort can change along the series. A product can fall back until its by-product leaves, or until a further step uses it up, which is assumed to take a second. An H atom that splits off an arriving molecule on a metal is assumed not to return. The layer is one packing in a small periodic cell, on an ideal slab, and a missing molecule repeats in every cell. A real layer has a range of gaps, and boundaries and dirt, and can spread aside to make room. A co-reactant can also change it, as by hydrolysing a silane's remaining ligands. So these numbers don't say whether a real film grows. No barrier in a layer has been checked against a measurement. Forty cases on layers were searched again, from another seed and with twice the effort. In r²SCAN+rVV10, 76 bound states moved by 0.06 eV on average (5% of the binding), and three were lower by 0.2 to 0.9 eV. 126 reactions' tops moved by 0.15 eV (13% of their mean distance from the gas's level): 12 were lower by 0.2 to 1.3 eV, and 14 higher by 0.2 to 1.0. So the fastest rate at 250 °C moved over a hundredfold on 17 of 75 faces. Both searches share their potentials and their rules for sites, and can miss the same path. These are calculated steps on ideal slabs, and no forecast of whether or where a film grows, even where the methods agree. A rule that we built on such steps called 22 of 50 published cases of selective deposition rightly (44%), where always saying “no selectivity” gets 25."], "members": [{"member": "AlMe₂(OiPr) [isopropoxodimethylaluminium]", "note": "AlMe₂(OiPr) → AlC₄H₁₀O* + CH₃*. Its top is a constrained structure, and no saddle.", "r²SCAN+rVV10": -2.62, "rev-vdW-DF2": -2.22, "optB88-vdW": -2.2}, {"member": "Hf(MeCp)₂Me(OMe) [methoxo(methyl)bis(methylcyclopentadienyl)hafnium]", "note": "Hf(MeCp)₂Me(OMe) → Hf(MeCp)₂(OMe)* + Me*. It rises to its products."}, {"member": "Hf(MeCp)₂Me₂ [dimethylbis(methylcyclopentadienyl)hafnium]", "note": "Hf(MeCp)₂Me₂ → C₁₄H₁₉Hf* + H*, by C–H scission.", "r²SCAN+rVV10": -0.58, "rev-vdW-DF2": -0.37, "optB88-vdW": -0.41}, {"member": "Hf(NEtMe)₄ [tetrakis(ethylmethylamido)hafnium]", "note": "Hf(NEtMe)₄ → C₁₂H₃₁HfN₄* + H*, by C–H scission, where the product has changes beyond this equation (1 more C–H bond parted). Somewhere on its path other bonds changed too, or an inhibitor was pushed up.", "r²SCAN+rVV10": -0.46, "rev-vdW-DF2": -0.23, "optB88-vdW": -0.45}, {"member": "Hf(NMe₂)₄ [tetrakis(dimethylamido)hafnium]", "note": "Hf(NMe₂)₄ → C₈H₂₃HfN₄* + H*, by C–H scission.", "r²SCAN+rVV10": -0.51, "rev-vdW-DF2": -0.33, "optB88-vdW": -0.5}, {"member": "Hf(NO₃)₄ [tetrakis(nitrato)hafnium]", "note": "Hf(NO₃)₄ → HfN₄O₁₂*, with its ring open, where the product has changes beyond this equation (5 more N–O bonds parted). It's taken to have no barrier, which DFT didn't test. Somewhere on its path other bonds changed too, or an inhibitor was pushed up."}, {"member": "Hf(OiPr)₄ [tetraisopropoxohafnium]", "note": "Hf(OiPr)₄ → Hf(OiPr)₃* + OiPr*. Its top is a constrained structure, and no saddle.", "r²SCAN+rVV10": -1.21, "rev-vdW-DF2": -0.77, "optB88-vdW": -1.23}, {"member": "Hf(OtBu)₄ [tetrakis(tert-butoxo)hafnium]", "note": "Hf(OtBu)₄ → C₁₆H₃₅HfO₄* + H*, by C–H scission.", "r²SCAN+rVV10": -0.4, "rev-vdW-DF2": -0.19, "optB88-vdW": -0.54}, {"member": "HfCl₄ [hafnium tetrachloride]", "note": "HfCl₄ → HfCl₃* + Cl*.", "r²SCAN+rVV10": -2.88, "rev-vdW-DF2": -2.47, "optB88-vdW": -2.47}, {"member": "HfCp(NMe₂)₃ [(cyclopentadienyl)tris(dimethylamido)hafnium]", "note": "HfCp(NMe₂)₃ → C₁₁H₂₂HfN₃* + H*, by C–H scission.", "r²SCAN+rVV10": -1.02, "rev-vdW-DF2": -0.73, "optB88-vdW": -0.67}, {"member": "HfCp(OMe)₃ [(cyclopentadienyl)trimethoxohafnium]", "note": "HfCp(OMe)₃ → C₈H₁₃HfO₃* + H*, by C–H scission, where the product has changes beyond this equation (1 more C–H bond parted). Its top is a constrained structure, and no saddle. Somewhere on its path other bonds changed too, or an inhibitor was pushed up.", "r²SCAN+rVV10": -1.29, "rev-vdW-DF2": -0.8, "optB88-vdW": -0.66}, {"member": "HfCpCl₃ [trichloro(cyclopentadienyl)hafnium]", "note": "HfCpCl₃ → Hf(C₅H₅)Cl₂* + Cl*.", "r²SCAN+rVV10": -2.21, "rev-vdW-DF2": -1.84, "optB88-vdW": -1.81}, {"member": "HfCp₂Cl₂ [dichlorobis(cyclopentadienyl)hafnium]", "note": "No further reaction was searched, since in the learned potential the precursor reacts freely with the face itself. The products of scission of its Hf–Cl bond didn't keep their bonds as DFT relaxed them."}, {"member": "HfCp₂Me₂ [bis(cyclopentadienyl)dimethylhafnium]", "note": "HfCp₂Me₂ → Hf(C₅H₅)₂Me* + Me*. It rises to its products."}, {"member": "HfI₄ [hafnium tetraiodide]", "note": "HfI₄ → HfI₃* + I*.", "r²SCAN+rVV10": -3.01, "rev-vdW-DF2": -2.53, "optB88-vdW": -2.49}, {"member": "Mo(MeCp)(CO)₂(NO) [dicarbonyl(methylcyclopentadienyl)(nitrosyl)molybdenum]", "note": "Mo(MeCp)(CO)₂(NO) → its products* (N–O parted). It's taken to have no barrier, which DFT didn't test."}, {"member": "Mo(NMe₂)₄ [tetrakis(dimethylamido)molybdenum]", "note": "Mo(NMe₂)₄ → C₈H₂₃MoN₄* + H*, by C–H scission.", "r²SCAN+rVV10": -0.49, "rev-vdW-DF2": -0.35, "optB88-vdW": -0.54}, {"member": "Mo(NtBu)₂(NMe₂)₂ [bis(tert-butylimido)bis(dimethylamido)molybdenum]", "note": "Mo(NtBu)₂(NMe₂)₂ → Mo(NtBu)₂(NMe₂)* + NMe₂*. Its product has a MoC₁₀H₂₄N₃ with no bond to the face or the layer. Whether that would stay wasn't calculated. The single point of the reaction's top lies 0.23 eV below the run that made its structure, so the two are probably in different electronic states.", "rev-vdW-DF2": 0.49, "optB88-vdW": 0.24}, {"member": "Mo(PhEt)₂ [bis(ethylbenzene)molybdenum]", "note": "Mo(PhEt)₂ → C₁₆H₁₉Mo* + H*, by C–H scission.", "r²SCAN+rVV10": -0.99, "rev-vdW-DF2": -0.68, "optB88-vdW": -0.74}, {"member": "Mo(cht)(CO)₃ [tricarbonyl(cycloheptatriene)molybdenum]", "note": "Mo(cht)(CO)₃ → C₁₀H₇MoO₃* + H*, by C–H scission.", "r²SCAN+rVV10": -3.64, "rev-vdW-DF2": -3.06, "optB88-vdW": -2.79}, {"member": "MoCp₂H₂ [bis(cyclopentadienyl)dihydridomolybdenum]", "note": "MoCp₂H₂ → MoH(C₅H₅)₂* + H*.", "r²SCAN+rVV10": -2.86, "rev-vdW-DF2": -2.35, "optB88-vdW": -2.26}, {"member": "MoF₆ [molybdenum hexafluoride]", "note": "MoF₆ → its products* (Mo–F parted). It's taken to have no barrier, which DFT didn't test."}, {"member": "MoOCl₄ [tetrachlorooxomolybdenum]", "note": "MoOCl₄ → its products* (Mo–Cl parted). It's taken to have no barrier, which DFT didn't test."}, {"member": "MoO₂(acac)₂ [bis(acetylacetonato)dioxomolybdenum]", "note": "MoO₂(acac)₂ → C₁₀H₁₃MoO₆* + H*, by C–H scission.", "r²SCAN+rVV10": -4.38, "rev-vdW-DF2": -3.61, "optB88-vdW": -3.77}, {"member": "MoO₂Br₂ [dibromodioxomolybdenum]", "note": "MoO₂Br₂ → MoO₂Br* + Br*.", "r²SCAN+rVV10": -5.05, "rev-vdW-DF2": -4.45, "optB88-vdW": -4.47}, {"member": "MoO₂Cl₂ [dichlorodioxomolybdenum]", "note": "No further reaction was searched, since in the learned potential the precursor reacts freely with the face itself. The products of scission of its Mo–Cl bond didn't keep their bonds as DFT relaxed them."}, {"member": "Ru(EtCp)₂ [bis(ethylcyclopentadienyl)ruthenium]", "note": "Ru(EtCp)₂ → C₁₄H₁₇Ru* + H*, by C–H scission.", "r²SCAN+rVV10": -1.03, "rev-vdW-DF2": -0.7, "optB88-vdW": -0.75}, {"member": "Ru(tmm)(CO)₃ [tricarbonyl(trimethylenemethane)ruthenium]", "note": "Ru(tmm)(CO)₃ → C₇H₅O₃Ru* + H*, by C–H scission.", "r²SCAN+rVV10": -4.48, "rev-vdW-DF2": -3.91, "optB88-vdW": -3.58}, {"member": "Ta(NMe₂)₅ [pentakis(dimethylamido)tantalum]", "note": "Ta(NMe₂)₅ → Ta(NMe₂)₄* + NMe₂*. Its product has a TaC₈H₂₄N₄ with no bond to the face or the layer. Whether that would stay wasn't calculated.", "r²SCAN+rVV10": 0.3, "rev-vdW-DF2": 0.51, "optB88-vdW": 0.28}, {"member": "WCl₅ [tungsten pentachloride]", "note": "WCl₅ → WCl₄* + Cl*.", "r²SCAN+rVV10": -5.85, "rev-vdW-DF2": -5.37, "optB88-vdW": -5.28}, {"member": "WF₆ [tungsten hexafluoride]", "note": "WF₆ → its products* (W–F parted). It's taken to have no barrier, which DFT didn't test."}, {"member": "Zr(NMe₂)₄ [tetrakis(dimethylamido)zirconium]", "note": "Zr(NMe₂)₄ → C₈H₂₃N₄Zr* + H*, by C–H scission.", "r²SCAN+rVV10": -0.63, "rev-vdW-DF2": -0.32, "optB88-vdW": -0.48}]}]}